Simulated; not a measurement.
{"series": "Adsorption of InMe3 on AlN(0001)", "what_changes": "how the surface is ended", "about": "These values are gathered from the members' own records, and the series may have further members that aren't given here. A pair of members is compared in the methods that have both. The methods disagree on it if two put it in opposite orders, each by more than any stated margin, and it's otherwise too close to tell if one is within that margin. Signs are counted likewise. A percentage is null where the mean size is within the margin. Agreement between methods doesn't show that they're right.", "quantities": [{"quantity": "adsorption energy, in eV", "methods_and_checks": ["Plane-wave PAW DFT, with one adsorbate in a periodic slab's cell. A learned potential proposed the poses, r²SCAN+rVV10 relaxed the best, and the other functionals took its lowest structure, which they relaxed again on metals and left as it was elsewhere, so another form may be lower in them. Each value is for the lowest structure found in which the adsorbate stays whole, counted from the clean slab and the free adsorbate, and is negative for binding. A member that reacted in every start, or in effect in its lowest structure, is missing. Reactions weren't searched for and no barrier was calculated, so a member with no remark on a lower product may be only metastable too. Members can also differ in their cell, as each one's coverage shows, and unlike surfaces in their slab's thickness and in how fully they're ended."], "members": [{"member": "AlN(0001), with three F for every four top Al atoms", "note": "1.0 per nm²; C bonded to the surface's Al at 2.08 Å, with 6 Al–F bonds of the slab opened; the search also met a lower product of a reaction, at -3.45 eV in r²SCAN+rVV10; its class is unchecked against measurements", "r²SCAN+rVV10": -2.78, "rev-vdW-DF2": -2.09, "RPBE-D3": -2.11, "HSE06-D3": -2.84, "ωB97M-V": -2.45}, {"member": "AlN(0001), with NH₂ on three in four of the top Al atoms and NH₃ on the rest", "note": "1.0 per nm²; In partly bonded to the surface's N at 2.54 Å; its class is unchecked against measurements", "r²SCAN+rVV10": -0.9, "rev-vdW-DF2": -0.69, "RPBE-D3": -0.75, "HSE06-D3": -0.92, "ωB97M-V": -0.92}, {"member": "AlN(0001), with OH on three in four of the top Al atoms and H₂O on the rest", "note": "1.0 per nm²; In bonded to the surface's O at 2.36 Å, with 2 O–H bonds of the slab opened; counted from a metastable form of the clean slab; its class is unchecked against measurements", "r²SCAN+rVV10": -1.01, "rev-vdW-DF2": -0.78, "RPBE-D3": -0.72, "HSE06-D3": -1.03, "ωB97M-V": -0.98}], "agreement": {"margin": 0.05, "all methods": {"on_each_member's_sign": {"agree": 3, "disagree": 0}, "on_each_pair's_order": {"agree": 2, "disagree": 0, "too_close_to_tell": 1}}, "rev-vdW-DF2 against r²SCAN+rVV10": {"on_each_member's_sign": {"agree": 3, "disagree": 0}, "on_each_pair's_order": {"agree": 3, "disagree": 0}, "mean_difference": 0.377, "mean_absolute_difference_as_percent_of_the_mean_size": 24.1, "mean_absolute_difference_in_changes_between_members_as_percent_of_their_mean_size": 25.5}, "RPBE-D3 against r²SCAN+rVV10": {"on_each_member's_sign": {"agree": 3, "disagree": 0}, "on_each_pair's_order": {"agree": 2, "disagree": 0, "too_close_to_tell": 1}, "mean_difference": 0.37, "mean_absolute_difference_as_percent_of_the_mean_size": 23.7, "mean_absolute_difference_in_changes_between_members_as_percent_of_their_mean_size": 27.7}, "HSE06-D3 against r²SCAN+rVV10": {"on_each_member's_sign": {"agree": 3, "disagree": 0}, "on_each_pair's_order": {"agree": 3, "disagree": 0}, "mean_difference": -0.0333, "mean_absolute_difference_as_percent_of_the_mean_size": 2.1, "mean_absolute_difference_in_changes_between_members_as_percent_of_their_mean_size": 2.1}, "ωB97M-V against r²SCAN+rVV10": {"on_each_member's_sign": {"agree": 3, "disagree": 0}, "on_each_pair's_order": {"agree": 3, "disagree": 0}, "mean_difference": 0.113, "mean_absolute_difference_as_percent_of_the_mean_size": 8.1, "mean_absolute_difference_in_changes_between_members_as_percent_of_their_mean_size": 18.6}}}]}